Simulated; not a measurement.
{"series": "Defects on a site of C in 4H-SiC, at the charge +2", "what_changes": "the guest", "about": "These values are gathered from the members' own records, and the series may have further members that aren't given here. A pair of members is compared in the methods that have both. The methods disagree on it if two put it in opposite orders, each by more than any stated margin, and it's otherwise too close to tell if one is within that margin. Signs are counted likewise. A percentage is null where the mean size is within the margin. Agreement between methods doesn't show that they're right.", "quantities": [{"quantity": "the relaxation volume with the Fermi level tied to the conduction band's edge, in Å³", "methods_and_checks": ["Plane-wave PAW DFT, from supercells' stresses, with each method on its own lattice. Against measurements, and as a share of their mean size, HSE06 missed the volumes of 12 dopants in Si, Ge, GaAs and diamond by 20% on average, the pressure shifts of 16 levels in Si, Ge, GaAs and InP by 19%, and the traceless dipoles of 6 defects in Si and diamond by 26%, with every clear sign right. Most of those levels' shifts are largely the band's own. No other host was checked, and so no oxide or nitride."], "members": [{"member": "Cl on a site of C", "HSE06": 11.8, "DD-r²SCAN": 12.1, "r²SCAN": 12.2}, {"member": "O on a site of C", "HSE06": -0.7, "DD-r²SCAN": -0.6, "r²SCAN": -0.5}, {"member": "S on a site of C", "HSE06": 10.3, "DD-r²SCAN": 10.5, "r²SCAN": 10.6}, {"member": "Se on a site of C", "HSE06": 13.8, "DD-r²SCAN": 14.0, "r²SCAN": 14.2}, {"member": "a vacancy of C", "HSE06": 0.5, "DD-r²SCAN": 0.8, "r²SCAN": 0.9}], "agreement": {"margin": 0.7, "all methods": {"on_each_member's_sign": {"agree": 3, "disagree": 0, "too_close_to_tell": 2}, "on_each_pair's_order": {"agree": 10, "disagree": 0}}, "DD-r²SCAN against HSE06": {"on_each_member's_sign": {"agree": 3, "disagree": 0, "too_close_to_tell": 2}, "on_each_pair's_order": {"agree": 10, "disagree": 0}, "mean_difference": 0.22, "mean_absolute_difference_as_percent_of_the_mean_size": 3.0, "mean_absolute_difference_in_changes_between_members_as_percent_of_their_mean_size": 1.2}, "r²SCAN against HSE06": {"on_each_member's_sign": {"agree": 3, "disagree": 0, "too_close_to_tell": 2}, "on_each_pair's_order": {"agree": 10, "disagree": 0}, "mean_difference": 0.34, "mean_absolute_difference_as_percent_of_the_mean_size": 4.6, "mean_absolute_difference_in_changes_between_members_as_percent_of_their_mean_size": 1.2}}}]}